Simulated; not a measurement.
{"material": "amorphous La₆₄Si₃₆ oxynitride with 13% N", "family": "silicate, aluminate and oxynitride glasses", "design": {"Al": 0, "Mg": 0, "Sr": 0, "La": 64, "Y": 0, "Sc": 0, "Ta": 0, "Ti": 0, "nitrogen": 13}, "nominal_atomic_percent": {"La": 24.83, "Si": 13.97, "O": 53.25, "N": 7.96}, "method": "One small cell of this glass, which a learned potential quenched from the melt. r²SCAN in the DFT code relaxed the atoms without spin, in a cell whose volume the potential had set, and HSE06 was run on the result. A gap lies between a cell's highest filled and lowest empty levels at Γ, so tail and defect states count. The formation energy is from the elements' crystals and O₂ and N₂ molecules, with no correction. The quench is many orders of magnitude faster than any real melt's, and the glass has no hydrogen or pores, so a deposited film may be denser or lighter. This composition may crystallise, unmix or lose nitrogen when it is really melted.", "check_against_measurements": "None of these values has been checked against measurements.", "atoms_in_the_cell": {"La": 20, "N": 6, "O": 43, "Si": 11}, "shows_crystalline_order": false, "formation_energy_ev_per_atom": -3.195, "r2scan_gap_ev": 3.722, "hse06_gap_ev": 4.681, "relaxation": {"converged": true, "steps": 8, "energy_change_ev": -0.121, "largest_force_left_ev_per_angstrom": 0.045}, "structure_from_the_learned_potential": {"cubic_cell_side_angstrom": 10.694, "positions_angstrom": {"La": [[10.209, 2.765, 4.216], [5.154, 4.074, 4.082], [9.338, 9.856, 5.456], [1.588, 9.218, 8.17], [3.676, 10.165, 0.355], [10.159, 2.231, 0.301], [10.616, 8.606, 1.104], [3.351, 6.973, 2.549], [6.466, 10.038, 3.003], [4.355, 6.292, 6.942], [6.817, 6.823, 1.403], [5.175, 10.618, 7.336], [1.47, 5.848, 9.972], [0.772, 6.038, 6.164], [7.97, 6.251, 4.729], [8.592, 6.126, 8.707], [3.087, 2.517, 8.7], [7.114, 3.103, 7.115], [2.525, 2.914, 1.773], [6.297, 2.459, 10.65]], "N": [[8.689, 0.466, 9.966], [0.853, 0.775, 1.609], [6.034, 6.616, 9.541], [3.756, 1.952, 5.736], [1.572, 9.081, 3.198], [1.328, 3.014, 6.796]], "O": [[10.151, 10.152, 7.771], [8.99, 6.246, 2.161], [5.532, 1.911, 8.399], [9.406, 3.506, 6.34], [3.638, 6.3, 0.222], [7.325, 8.936, 9.337], [8.171, 2.515, 1.567], [1.768, 8.856, 10.471], [5.688, 4.673, 0.561], [10.614, 4.73, 8.306], [2.17, 6.89, 7.894], [5.902, 2.034, 2.782], [7.691, 3.615, 3.987], [2.754, 10.017, 5.596], [9.225, 6.736, 6.607], [7.978, 0.693, 7.181], [3.537, 4.716, 2.685], [6.269, 0.022, 0.452], [2.859, 7.385, 4.975], [1.553, 3.451, 10.347], [7.896, 8.605, 4.232], [0.932, 6.408, 1.807], [10.043, 2.027, 8.423], [5.914, 8.155, 7.244], [7.764, 3.901, 9.061], [3.938, 1.827, 0.231], [8.204, 1.045, 3.799], [0.667, 8.485, 5.788], [1.784, 3.08, 4.142], [5.954, 6.166, 3.368], [0.343, 0.499, 4.336], [4.69, 9.069, 9.261], [10.409, 5.435, 4.126], [10.175, 7.088, 10.013], [5.117, 10.542, 4.856], [6.23, 5.047, 6.107], [3.057, 0.237, 8.52], [10.626, 3.953, 2.026], [8.152, 9.077, 1.134], [2.959, 0.682, 3.328], [4.996, 8.573, 1.874], [4.178, 4.711, 8.9], [3.232, 4.606, 5.749]], "Si": [[10.424, 5.513, 2.48], [1.338, 0.097, 3.078], [5.951, 8.143, 8.888], [1.96, 8.749, 4.819], [4.86, 5.535, 10.141], [10.553, 3.307, 7.497], [9.139, 0.591, 8.347], [7.489, 2.307, 3.024], [3.641, 0.543, 4.828], [7.628, 10.01, 10.575], [2.506, 3.12, 5.602]]}}, "structure_relaxed_by_dft": {"cubic_cell_side_angstrom": 10.694, "positions_angstrom": {"La": [[10.232, 2.794, 4.22], [5.163, 4.117, 4.058], [9.332, 9.899, 5.459], [1.6, 9.215, 8.143], [3.69, 10.158, 0.315], [10.169, 2.246, 0.307], [10.602, 8.614, 1.089], [3.356, 6.974, 2.525], [6.465, 10.031, 3.004], [4.383, 6.283, 6.952], [6.826, 6.859, 1.365], [5.193, 10.619, 7.361], [1.454, 5.858, 9.973], [0.784, 6.018, 6.173], [7.985, 6.271, 4.719], [8.565, 6.099, 8.677], [3.089, 2.514, 8.73], [7.078, 3.086, 7.08], [2.561, 2.904, 1.775], [6.325, 2.463, 10.668]], "N": [[8.698, 0.459, 9.968], [0.859, 0.785, 1.598], [6.033, 6.595, 9.491], [3.729, 1.925, 5.768], [1.579, 9.089, 3.176], [1.317, 3.109, 6.794]], "O": [[10.162, 10.126, 7.796], [8.975, 6.253, 2.154], [5.541, 1.886, 8.416], [9.374, 3.494, 6.367], [3.641, 6.312, 0.193], [7.292, 8.939, 9.368], [8.206, 2.425, 1.638], [1.745, 8.809, 10.439], [5.689, 4.691, 0.556], [10.577, 4.715, 8.353], [2.154, 6.869, 7.891], [5.898, 2.053, 2.804], [7.692, 3.632, 3.998], [2.749, 9.985, 5.6], [9.249, 6.724, 6.593], [8.017, 0.696, 7.183], [3.528, 4.741, 2.704], [6.254, 0.036, 0.436], [2.836, 7.367, 4.95], [1.572, 3.438, 10.374], [7.939, 8.626, 4.204], [0.916, 6.423, 1.8], [10.095, 2.007, 8.436], [5.991, 8.163, 7.222], [7.727, 3.838, 9.036], [3.971, 1.827, 0.23], [8.16, 1.043, 3.911], [0.646, 8.485, 5.766], [1.81, 3.091, 4.144], [5.924, 6.223, 3.329], [0.343, 0.513, 4.333], [4.647, 9.016, 9.181], [10.403, 5.458, 4.122], [10.108, 7.059, 10.039], [5.111, 10.538, 4.856], [6.253, 5.11, 6.097], [3.046, 0.234, 8.592], [10.605, 3.975, 2.025], [8.146, 9.111, 1.148], [2.95, 0.684, 3.344], [5.02, 8.569, 1.831], [4.183, 4.695, 8.891], [3.286, 4.581, 5.766]], "Si": [[10.412, 5.53, 2.476], [1.332, 0.102, 3.063], [5.956, 8.131, 8.859], [1.944, 8.733, 4.803], [4.855, 5.531, 10.128], [10.533, 3.311, 7.508], [9.165, 0.582, 8.357], [7.481, 2.294, 3.083], [3.632, 0.527, 4.842], [7.617, 10.022, 10.582], [2.511, 3.121, 5.614]]}}, "run_times": ["a learned potential's quench at 7 K/ps in LAMMPS, 4 melts to a run, 4 runs (402 atoms): 2,241 to 2,268 s each on 4 vCPUs (Intel Xeon).", "a learned potential's quench of 6 small cells in LAMMPS (80 atoms): 221 s on 4 vCPUs (AMD EPYC).", "r²SCAN relaxation, 6 runs (80 to 82 atoms): 41 to 61 s each on 16 vCPUs (AMD EPYC).", "r²SCAN single point, 6 runs (80 to 82 atoms): 7 to 18 s each on 16 vCPUs (AMD EPYC, Intel Xeon).", "HSE06 single point, 6 runs (80 to 82 atoms): 15 to 43 s each on 16 vCPUs (AMD EPYC, Intel Xeon)."]}